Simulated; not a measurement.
{"material": "Ia-3 Sc₂O₃(100) on P2/c ScNbO₄(010)", "family": "junctions of semiconductors and insulators", "design": {"substrate": "ScNbO4", "film": "Sc2O3", "fit": 1}, "method": "One abrupt interface between two stoichiometric slabs in vacuum, at 0 K, with the film strained to the substrate. Indices are on the axes of each space group's standard setting. Each crystal was relaxed beforehand in r²SCAN+rVV10 in VASP. The learned potential PET-MAD ranked its faces and endings, and with D3 chose the arrangement, and but for magnetic metals and some other magnets set the film's thinning and inner displacements and each slab's far face, which DFT holds as they are. r²SCAN+rVV10 in our DFT code (PAW, 480 eV, dipole correction) relaxed up to 6 Å on each side of the interface, and the same atoms of each slab alone, for up to three pairs of endings. The values are those of the pair with the highest work of separation less the cost of its two cuts, which is the potential's less what the bare slabs gain in DFT. Band edges are those of the unstrained bulk crystals in HSE06, plus any spin–orbit shift from r²SCAN in VASP, lined up by the atoms' potentials in each slab's middle, and followed to the interface along any field there.", "check_against_measurements": {"summary": "The valence offsets were compared with published measurements on 103 pairs, whatever face was measured, and the conduction offsets on 40, many of them derived from measured gaps. They were 0.91 and 0.93 eV off (root mean square). Half of the valence offsets were within 0.38 eV, but 19 missed by over 1 eV, and the worst by 3.9 eV. Sorted afterwards, those with a face that is said to be made neutral by a partly filled plane, or with a warning of a field, did no better than predicting no change, and those with a gap of over 6 eV were about 1.2 eV off. The work and the dipole are unchecked. About a fifth of the library was added after this comparison: most of its magnets, ordered alloys and semimetals, every crystal of over 24 atoms, and those with Pr, Nd or a noble gas.", "properties": {"valence offset": {"bar": "missed, with a mean error in a change of 0.92 eV, against a bar of 0.35 and 1.76 for predicting no change", "least_change_taken_as_resolved": "0.95 eV"}, "conduction offset": {"bar": "missed, with a mean error in a change of 0.70 eV, against a bar of 0.35 and 1.42 for predicting no change", "least_change_taken_as_resolved": "0.95 eV"}}}, "warnings": ["Only those faces of Sc₂O₃ that have small cells were tried, so it may have one of lower energy.", "Nothing tests how far the two crystals would react in time, or whether this interface could be grown. Other faces, endings or oxygen contents can give very different values."], "caution": "Some of these results are doubtful; see the notes after them.", "substrate": {"formula": "ScNbO4", "space_group": "P2/c", "lattice_lengths_A": [4.818, 5.673, 5.089], "face": "(010)", "cells_in_the_ending": 1, "outer_planes_before_relaxing": "O₂, Sc at 0.4 Å, Nb at 1.2 Å, O₂ at 1.6 Å", "on_the_relaxed_bare_face": "each element's outermost atom lies at a depth of 0.0 Å for O, 0.6 Å for Sc and 1.1 Å for Nb", "hse06_gap_eV": 5.14, "r2scan_rvv10_gap_without_spin_orbit_coupling_eV": 4.0, "spin_orbit_coupling_included": true, "bare_ionisation_energy_eV": 8.05, "bare_electron_affinity_eV": 2.91}, "film": {"formula": "Sc2O3", "space_group": "Ia-3", "lattice_lengths_A": [9.841, 9.841, 9.841], "face": "(100)", "cells_in_the_ending": 1, "outer_planes_before_relaxing": "O₂, Sc₂ at 1.2 Å, Sc₂ at 1.5 Å, O₆ at 2.3 Å (the cut goes through a plane of O₈, and leaves it partly filled, with O₂)", "on_the_relaxed_bare_face": "each element's outermost atom lies at a depth of 0.0 Å for O and 1.1 Å for Sc", "note": "The lattice lengths are the unstrained crystal's, and the bare levels the strained film's.", "hse06_gap_eV": 5.69, "r2scan_rvv10_gap_without_spin_orbit_coupling_eV": 4.42, "spin_orbit_coupling_included": false, "bare_ionisation_energy_eV": 7.98, "bare_electron_affinity_eV": 2.29}, "fit": "1 cell of Sc₂O₃(100) on 4 of ScNbO₄(010), with [010] along [100], in 98.0 Å² and 352 atoms; the film is strained by +3.6% and −2.3% in the plane and −0.4% along its normal", "values": {"valence_offset_eV": 0.28, "conduction_offset_eV": 0.83, "work_of_separation_J_per_m2": 1.49, "shortest_distance_across_A": 2.01, "interface_dipole_eV": 0.2, "alignment": "staggered (type II), with the lower conduction edge in ScNbO₄ and the higher valence edge in Sc₂O₃"}, "standard_errors": {}, "definitions": {"valence_offset_eV": "The film's valence edge less the substrate's.", "conduction_offset_eV": "The film's conduction edge less the substrate's.", "work_of_separation_J_per_m2": "The energy to part the interface into two relaxed slabs, with the film still strained.", "shortest_distance_across_A": "The shortest distance between an atom of the substrate and one of the film.", "interface_dipole_eV": "How far joining raises the film's levels against the substrate's, from where a common vacuum level puts them."}, "search": ["the learned potential PET-MAD, with D3's dispersion, relaxed 32 placings of 2 pairs of endings, and has a work of separation of 1.56 J/m² for this one", "ScNbO₄ ends, before relaxing and in one cell of its face, in O₂, Sc at 0.4 Å, Nb at 1.2 Å, O₂ at 1.6 Å", "Sc₂O₃ ends, before relaxing and in one cell of its face, in O₂, Sc₂ at 1.2 Å, Sc₂ at 1.5 Å, O₆ at 2.3 Å (the cut goes through a plane of O₈, and leaves it partly filled, with O₂)"], "other_endings": ["in the same DFT with Sc₂O₃ ending in O, Sc₂ at 1.2 Å, Sc₂ at 1.5 Å, O₇ at 2.3 Å (the cut goes through a plane of O₈, and leaves it partly filled, with O), which ranks 0.19 J/m² behind: valence offset +0.96 eV, conduction offset +1.51 eV, dipole −0.78 eV and work of separation 1.42 J/m², with a bare ionisation energy of 6.31 eV for Sc₂O₃ and O–Sc nearest across (its joined cell's furthest atom, of O, moved 0.98 Å)"], "bonding": "shortest distance across 2.01 Å (O–Sc, the film's atom first); contacts within 1.17 times their covalent radii and 0.7 Å of both atoms' shortest: O–Sc 2.0 per nm² at 2.01–2.02 Å, Sc–O 6.1 per nm² at 2.13–2.48 Å, O–Nb 2.0 per nm² at 2.20–2.27 Å", "structure": {"cell_A": [[9.635, 0.0, 0.0], [0.203, 10.176, 0.0], [0.0, 0.0, 57.6]], "symbols": "O O Sc Nb O O O O Nb Sc O O O O Sc Nb O O O O Nb Sc O O O O Sc Nb O O O O Nb Sc O O O O Sc Nb O O O O Nb Sc O O O O Sc Nb O O O O Nb Sc O O O O Sc Nb O O O O Nb Sc O O O O Sc Nb O O O O Nb Sc O O O O Sc Nb O O O O Nb Sc O O O O Sc Nb O O O O Nb Sc O O O O Sc Nb O O O O Nb Sc O O O O Sc Nb O O O O Nb Sc O O O O Sc Nb O O O O Nb Sc O O O O Sc Nb O O O O Nb Sc O O O O Sc Nb O O O O Nb Sc O O O O Sc Nb O O O O Nb Sc O O O O Sc Nb O O O O Nb Sc O O O O Sc Sc Sc Sc O O O O O O O O O O Sc Sc Sc Sc Sc Sc Sc Sc O O O O O O O O O O O O Sc Sc Sc Sc Sc Sc Sc Sc O O O O O O O O O O O O Sc Sc Sc Sc Sc Sc Sc Sc O O O O O O O O O O O O Sc Sc Sc Sc Sc Sc Sc Sc O O O O O O O O O O O O Sc Sc Sc Sc Sc Sc Sc Sc O O O O O O O O O O O O Sc Sc Sc Sc Sc Sc Sc Sc O O O O O O O O O O O O Sc Sc Sc Sc Sc Sc Sc Sc O O O O O O O O O O Sc Sc Sc Sc O O", "substrate_atoms": 192, "positions_from_the_learned_potential_A": [[1.34, 4.84, 7.1], [3.61, 2.81, 7.1], [9.65, 1.28, 7.75], [2.48, 3.82, 8.16], [1.36, 2.3, 8.74], [3.5, 0.25, 8.73], [3.54, 2.81, 9.87], [1.42, 4.83, 9.87], [2.44, 1.28, 10.38], [4.9, 3.82, 11.06], [3.68, 0.46, 11.51], [1.18, 2.09, 11.51], [1.23, 4.61, 12.76], [3.74, 3.02, 12.76], [0.03, 1.27, 13.15], [2.49, 3.82, 13.91], [1.4, 2.23, 14.36], [3.47, 0.31, 14.36], [3.52, 2.86, 15.55], [1.45, 4.78, 15.55], [2.43, 1.27, 15.99], [4.89, 3.82, 16.75], [3.69, 0.47, 17.15], [1.18, 2.07, 17.15], [1.23, 4.61, 18.43], [3.74, 3.02, 18.43], [0.03, 1.27, 18.83], [2.49, 3.82, 19.58], [1.4, 2.23, 20.03], [3.47, 0.31, 20.03], [3.52, 2.86, 21.22], [1.45, 4.78, 21.22], [2.43, 1.27, 21.67], [4.89, 3.82, 22.42], [3.69, 0.47, 22.82], [1.18, 2.07, 22.82], [1.26, 4.68, 23.92], [3.71, 2.96, 23.9], [0.06, 1.28, 24.5], [2.49, 3.82, 25.03], [1.36, 2.37, 25.67], [3.67, 0.09, 25.86], [3.68, 2.64, 26.43], [1.33, 5.02, 26.46], [2.54, 1.47, 27.51], [4.6, 4.02, 27.57], [3.66, 0.33, 28.64], [1.09, 2.25, 28.29], [1.45, 9.92, 7.1], [3.72, 7.9, 7.1], [9.76, 6.37, 7.75], [2.58, 8.91, 8.16], [1.46, 7.39, 8.74], [3.6, 5.34, 8.73], [3.64, 7.9, 9.87], [1.52, 9.92, 9.87], [2.54, 6.36, 10.38], [5.0, 8.9, 11.06], [3.78, 5.54, 11.51], [1.28, 7.18, 11.51], [1.33, 9.7, 12.76], [3.84, 8.11, 12.76], [9.76, 6.36, 13.15], [2.59, 8.9, 13.91], [1.5, 7.32, 14.36], [3.57, 5.4, 14.36], [3.62, 7.94, 15.55], [1.55, 9.86, 15.55], [2.54, 6.36, 15.99], [5.0, 8.9, 16.75], [3.79, 5.56, 17.15], [1.28, 7.16, 17.15], [1.33, 9.7, 18.43], [3.84, 8.11, 18.43], [9.76, 6.36, 18.83], [2.59, 8.9, 19.58], [1.5, 7.32, 20.03], [3.57, 5.4, 20.03], [3.62, 7.94, 21.22], [1.55, 9.86, 21.22], [2.54, 6.36, 21.67], [5.0, 8.9, 22.42], [3.79, 5.56, 22.82], [1.28, 7.16, 22.82], [1.36, 9.74, 24.11], [3.8, 8.06, 24.11], [0.15, 6.34, 24.55], [2.6, 8.92, 25.27], [1.31, 7.54, 25.85], [3.72, 5.17, 25.73], [3.46, 7.87, 26.92], [1.65, 10.08, 26.91], [2.24, 6.38, 27.55], [4.85, 9.05, 27.62], [3.74, 5.69, 28.33], [1.14, 7.56, 28.63], [6.16, 4.84, 7.1], [8.43, 2.81, 7.1], [4.84, 1.28, 7.75], [7.29, 3.82, 8.16], [6.18, 2.3, 8.74], [8.31, 0.25, 8.73], [8.36, 2.81, 9.87], [6.24, 4.83, 9.87], [7.25, 1.28, 10.38], [0.08, 3.82, 11.06], [8.5, 0.46, 11.51], [6.0, 2.09, 11.51], [6.05, 4.61, 12.76], [8.56, 3.02, 12.76], [4.84, 1.27, 13.15], [7.3, 3.82, 13.91], [6.22, 2.23, 14.36], [8.29, 0.31, 14.36], [8.34, 2.86, 15.55], [6.27, 4.78, 15.55], [7.25, 1.27, 15.99], [9.71, 3.82, 16.75], [8.51, 0.47, 17.15], [6.0, 2.07, 17.15], [6.05, 4.61, 18.43], [8.56, 3.02, 18.43], [4.84, 1.27, 18.83], [7.3, 3.82, 19.58], [6.22, 2.23, 20.03], [8.29, 0.31, 20.03], [8.34, 2.86, 21.22], [6.27, 4.78, 21.22], [7.25, 1.27, 21.67], [9.71, 3.82, 22.42], [8.51, 0.47, 22.82], [6.0, 2.07, 22.82], [6.05, 4.63, 24.09], [8.58, 3.01, 24.09], [4.82, 1.3, 24.55], [7.33, 3.83, 25.21], [6.27, 2.24, 25.65], [8.46, 0.17, 25.8], [8.33, 2.8, 26.87], [6.26, 4.9, 26.9], [7.26, 1.27, 27.38], [0.13, 3.97, 27.67], [8.15, 0.04, 28.57], [6.04, 2.18, 28.38], [6.26, 9.92, 7.1], [8.53, 7.9, 7.1], [4.94, 6.37, 7.75], [7.4, 8.91, 8.16], [6.28, 7.39, 8.74], [8.41, 5.34, 8.73], [8.46, 7.9, 9.87], [6.34, 9.92, 9.87], [7.36, 6.36, 10.38], [0.18, 8.9, 11.06], [8.6, 5.54, 11.51], [6.1, 7.18, 11.51], [6.15, 9.7, 12.76], [8.66, 8.11, 12.76], [4.94, 6.36, 13.15], [7.4, 8.9, 13.91], [6.32, 7.32, 14.36], [8.39, 5.4, 14.36], [8.44, 7.94, 15.55], [6.37, 9.86, 15.55], [7.35, 6.36, 15.99], [9.81, 8.9, 16.75], [8.61, 5.56, 17.15], [6.1, 7.16, 17.15], [6.15, 9.7, 18.43], [8.66, 8.11, 18.43], [4.94, 6.36, 18.83], [7.4, 8.9, 19.58], [6.32, 7.32, 20.03], [8.39, 5.4, 20.03], [8.44, 7.94, 21.22], [6.37, 9.86, 21.22], [7.35, 6.36, 21.67], [9.81, 8.9, 22.42], [8.61, 5.56, 22.82], [6.1, 7.16, 22.82], [6.16, 9.74, 24.05], [8.65, 8.07, 24.06], [4.92, 6.34, 24.49], [7.41, 8.92, 25.17], [6.19, 7.44, 25.74], [8.4, 5.36, 25.71], [8.4, 7.88, 26.75], [6.36, 9.98, 26.72], [7.2, 6.51, 27.41], [9.78, 9.04, 27.58], [8.46, 5.59, 28.43], [6.31, 7.74, 28.55], [3.67, 7.88, 50.5], [1.17, 0.03, 50.5], [9.63, 0.9, 49.34], [4.85, 7.0, 49.34], [7.24, 3.95, 48.97], [2.52, 9.04, 49.4], [5.56, 5.14, 48.7], [1.08, 7.72, 48.39], [3.76, 0.18, 48.39], [8.92, 2.76, 48.7], [6.3, 7.95, 48.36], [8.39, 10.13, 48.37], [1.13, 0.26, 47.82], [8.24, 5.19, 47.88], [3.71, 7.64, 47.82], [6.24, 2.71, 47.88], [5.0, 9.11, 47.19], [9.68, 8.97, 47.2], [9.5, 3.87, 46.99], [4.97, 4.03, 46.99], [7.48, 1.3, 47.07], [2.13, 6.75, 47.04], [6.99, 6.61, 47.07], [2.71, 1.16, 47.04], [8.48, 7.59, 46.15], [1.25, 2.56, 46.19], [6.0, 0.31, 46.15], [3.59, 5.35, 46.19], [8.23, 2.91, 45.79], [6.24, 4.99, 45.79], [3.6, 10.01, 45.72], [1.45, 8.07, 45.72], [3.9, 2.61, 45.91], [8.62, 0.18, 45.66], [5.85, 7.72, 45.65], [0.94, 5.29, 45.91], [2.42, 3.95, 45.07], [7.34, 9.04, 44.98], [9.7, 6.85, 44.64], [4.86, 6.18, 44.65], [4.77, 1.05, 44.64], [9.61, 1.72, 44.65], [2.52, 9.04, 44.26], [7.24, 3.95, 44.26], [0.84, 0.19, 43.58], [5.71, 2.61, 43.6], [8.76, 5.29, 43.6], [4.0, 7.71, 43.58], [6.34, 10.05, 43.5], [8.34, 8.03, 43.5], [1.38, 2.94, 43.5], [3.46, 4.96, 43.5], [6.11, 5.36, 43.11], [3.49, 0.28, 43.13], [8.37, 2.53, 43.11], [1.35, 7.62, 43.13], [9.65, 3.95, 42.21], [4.83, 3.95, 42.2], [4.93, 9.04, 42.21], [9.75, 9.04, 42.2], [2.82, 6.5, 42.2], [6.84, 1.4, 42.21], [2.03, 1.41, 42.2], [7.63, 6.5, 42.21], [3.55, 2.54, 41.3], [6.16, 7.62, 41.28], [1.29, 5.37, 41.3], [8.31, 0.28, 41.28], [3.52, 8.03, 40.91], [1.52, 10.05, 40.91], [8.28, 4.96, 40.91], [6.2, 2.94, 40.91], [8.81, 7.71, 40.83], [3.95, 5.29, 40.81], [0.89, 2.61, 40.81], [5.66, 0.19, 40.83], [7.34, 9.04, 40.1], [2.42, 3.95, 40.12], [4.79, 1.76, 39.75], [9.58, 1.05, 39.76], [9.68, 6.14, 39.75], [4.89, 6.85, 39.75], [7.24, 3.95, 39.41], [2.52, 9.04, 39.39], [5.76, 5.28, 38.68], [0.99, 7.7, 38.7], [3.85, 0.2, 38.7], [8.71, 2.62, 38.68], [1.42, 4.96, 38.6], [3.42, 2.94, 38.6], [6.3, 8.03, 38.6], [8.38, 10.05, 38.6], [1.19, 0.28, 38.21], [8.41, 5.37, 38.23], [3.65, 7.62, 38.21], [6.06, 2.53, 38.23], [4.93, 9.04, 37.31], [9.75, 9.04, 37.3], [9.65, 3.95, 37.3], [4.83, 3.95, 37.3], [7.53, 1.41, 37.3], [2.13, 6.49, 37.31], [6.94, 6.49, 37.3], [2.72, 1.41, 37.31], [8.47, 7.62, 36.4], [1.24, 2.53, 36.38], [6.01, 0.28, 36.4], [3.6, 5.37, 36.38], [8.24, 2.94, 36.01], [6.24, 4.96, 36.01], [3.56, 10.05, 36.01], [1.48, 8.03, 36.01], [3.9, 2.62, 35.93], [8.66, 0.2, 35.91], [5.81, 7.7, 35.91], [0.95, 5.28, 35.93], [2.42, 3.95, 35.25], [7.34, 9.04, 35.25], [9.71, 6.82, 34.85], [4.88, 6.13, 34.85], [4.76, 1.08, 34.84], [9.59, 1.77, 34.85], [2.52, 9.04, 34.42], [7.24, 3.95, 34.51], [0.84, 0.21, 33.6], [5.74, 2.62, 33.84], [8.73, 5.28, 33.85], [4.0, 7.7, 33.6], [6.37, 10.08, 33.73], [8.31, 8.0, 33.74], [1.37, 2.97, 33.79], [3.47, 4.93, 33.79], [6.09, 5.38, 33.34], [3.49, 0.27, 33.31], [8.38, 2.53, 33.34], [1.35, 7.64, 33.32], [9.56, 3.96, 32.34], [4.91, 3.94, 32.33], [5.14, 9.1, 32.51], [9.54, 8.98, 32.52], [2.83, 6.28, 32.48], [6.91, 1.47, 32.38], [2.01, 1.63, 32.47], [7.56, 6.44, 32.39], [3.56, 2.52, 31.56], [6.3, 7.8, 31.58], [1.27, 5.38, 31.58], [8.17, 0.1, 31.59], [8.33, 5.08, 31.17], [6.14, 2.82, 31.15], [8.93, 7.8, 30.94], [3.88, 5.22, 31.16], [0.96, 2.69, 31.16], [5.55, 0.11, 30.92], [7.35, 9.04, 30.34], [2.43, 3.95, 30.37], [4.8, 1.77, 30.05], [9.66, 6.14, 30.09], [1.32, 4.99, 28.95], [3.52, 2.94, 28.91]], "relaxed_positions_A": [[1.34, 4.84, 7.1], [3.61, 2.81, 7.1], [9.65, 1.28, 7.75], [2.48, 3.82, 8.16], [1.36, 2.3, 8.74], [3.5, 0.25, 8.73], [3.54, 2.81, 9.87], [1.42, 4.83, 9.87], [2.44, 1.28, 10.38], [4.9, 3.82, 11.06], [3.68, 0.46, 11.51], [1.18, 2.09, 11.51], [1.23, 4.61, 12.76], [3.74, 3.02, 12.76], [0.03, 1.27, 13.15], [2.49, 3.82, 13.91], [1.4, 2.23, 14.36], [3.47, 0.31, 14.36], [3.52, 2.86, 15.55], [1.45, 4.78, 15.55], [2.43, 1.27, 15.99], [4.89, 3.82, 16.75], [3.69, 0.47, 17.15], [1.18, 2.07, 17.15], [1.23, 4.61, 18.43], [3.74, 3.02, 18.43], [0.03, 1.27, 18.83], [2.49, 3.82, 19.58], [1.4, 2.23, 20.03], [3.47, 0.31, 20.03], [3.52, 2.86, 21.22], [1.45, 4.78, 21.22], [2.43, 1.27, 21.67], [4.89, 3.82, 22.42], [3.69, 0.47, 22.82], [1.18, 2.07, 22.82], [1.26, 4.67, 23.93], [3.71, 2.97, 23.91], [0.06, 1.27, 24.51], [2.49, 3.81, 25.05], [1.39, 2.33, 25.65], [3.67, 0.1, 25.85], [3.68, 2.65, 26.45], [1.33, 4.96, 26.49], [2.53, 1.46, 27.5], [4.62, 3.97, 27.61], [3.66, 0.32, 28.62], [1.08, 2.23, 28.28], [1.45, 9.92, 7.1], [3.72, 7.9, 7.1], [9.76, 6.37, 7.75], [2.58, 8.91, 8.16], [1.46, 7.39, 8.74], [3.6, 5.34, 8.73], [3.64, 7.9, 9.87], [1.52, 9.92, 9.87], [2.54, 6.36, 10.38], [5.0, 8.9, 11.06], [3.78, 5.54, 11.51], [1.28, 7.18, 11.51], [1.33, 9.7, 12.76], [3.84, 8.11, 12.76], [9.76, 6.36, 13.15], [2.59, 8.9, 13.91], [1.5, 7.32, 14.36], [3.57, 5.4, 14.36], [3.62, 7.94, 15.55], [1.55, 9.86, 15.55], [2.54, 6.36, 15.99], [5.0, 8.9, 16.75], [3.79, 5.56, 17.15], [1.28, 7.16, 17.15], [1.33, 9.7, 18.43], [3.84, 8.11, 18.43], [9.76, 6.36, 18.83], [2.59, 8.9, 19.58], [1.5, 7.32, 20.03], [3.57, 5.4, 20.03], [3.62, 7.94, 21.22], [1.55, 9.86, 21.22], [2.54, 6.36, 21.67], [5.0, 8.9, 22.42], [3.79, 5.56, 22.82], [1.28, 7.16, 22.82], [1.36, 9.73, 24.12], [3.81, 8.07, 24.11], [0.14, 6.34, 24.54], [2.59, 8.91, 25.28], [1.33, 7.49, 25.82], [3.69, 5.2, 25.73], [3.47, 7.86, 26.92], [1.66, 10.05, 26.91], [2.26, 6.35, 27.53], [4.86, 9.04, 27.63], [3.75, 5.66, 28.34], [1.15, 7.54, 28.59], [6.16, 4.84, 7.1], [8.43, 2.81, 7.1], [4.84, 1.28, 7.75], [7.29, 3.82, 8.16], [6.18, 2.3, 8.74], [8.31, 0.25, 8.73], [8.36, 2.81, 9.87], [6.24, 4.83, 9.87], [7.25, 1.28, 10.38], [0.08, 3.82, 11.06], [8.5, 0.46, 11.51], [6.0, 2.09, 11.51], [6.05, 4.61, 12.76], [8.56, 3.02, 12.76], [4.84, 1.27, 13.15], [7.3, 3.82, 13.91], [6.22, 2.23, 14.36], [8.29, 0.31, 14.36], [8.34, 2.86, 15.55], [6.27, 4.78, 15.55], [7.25, 1.27, 15.99], [9.71, 3.82, 16.75], [8.51, 0.47, 17.15], [6.0, 2.07, 17.15], [6.05, 4.61, 18.43], [8.56, 3.02, 18.43], [4.84, 1.27, 18.83], [7.3, 3.82, 19.58], [6.22, 2.23, 20.03], [8.29, 0.31, 20.03], [8.34, 2.86, 21.22], [6.27, 4.78, 21.22], [7.25, 1.27, 21.67], [9.71, 3.82, 22.42], [8.51, 0.47, 22.82], [6.0, 2.07, 22.82], [6.04, 4.62, 24.1], [8.58, 3.02, 24.1], [4.81, 1.3, 24.56], [7.32, 3.83, 25.22], [6.27, 2.24, 25.66], [8.45, 0.18, 25.81], [8.32, 2.81, 26.88], [6.26, 4.89, 26.9], [7.25, 1.28, 27.38], [0.12, 3.97, 27.72], [8.14, 0.05, 28.59], [6.03, 2.19, 28.39], [6.26, 9.92, 7.1], [8.53, 7.9, 7.1], [4.94, 6.37, 7.75], [7.4, 8.91, 8.16], [6.28, 7.39, 8.74], [8.41, 5.34, 8.73], [8.46, 7.9, 9.87], [6.34, 9.92, 9.87], [7.36, 6.36, 10.38], [0.18, 8.9, 11.06], [8.6, 5.54, 11.51], [6.1, 7.18, 11.51], [6.15, 9.7, 12.76], [8.66, 8.11, 12.76], [4.94, 6.36, 13.15], [7.4, 8.9, 13.91], [6.32, 7.32, 14.36], [8.39, 5.4, 14.36], [8.44, 7.94, 15.55], [6.37, 9.86, 15.55], [7.35, 6.36, 15.99], [9.81, 8.9, 16.75], [8.61, 5.56, 17.15], [6.1, 7.16, 17.15], [6.15, 9.7, 18.43], [8.66, 8.11, 18.43], [4.94, 6.36, 18.83], [7.4, 8.9, 19.58], [6.32, 7.32, 20.03], [8.39, 5.4, 20.03], [8.44, 7.94, 21.22], [6.37, 9.86, 21.22], [7.35, 6.36, 21.67], [9.81, 8.9, 22.42], [8.61, 5.56, 22.82], [6.1, 7.16, 22.82], [6.16, 9.74, 24.06], [8.65, 8.08, 24.06], [4.91, 6.34, 24.5], [7.41, 8.92, 25.18], [6.19, 7.43, 25.74], [8.39, 5.37, 25.72], [8.41, 7.88, 26.76], [6.36, 9.98, 26.73], [7.21, 6.5, 27.41], [9.77, 9.05, 27.62], [8.45, 5.6, 28.45], [6.32, 7.74, 28.55], [3.68, 7.88, 50.54], [1.17, 0.03, 50.54], [9.64, 0.91, 49.37], [4.85, 7.01, 49.38], [7.24, 3.96, 49.0], [2.53, 9.04, 49.43], [5.56, 5.15, 48.73], [1.08, 7.72, 48.42], [3.77, 0.19, 48.42], [8.92, 2.76, 48.73], [6.3, 7.96, 48.39], [8.39, 10.13, 48.4], [1.13, 0.26, 47.85], [8.24, 5.2, 47.91], [3.72, 7.64, 47.85], [6.24, 2.71, 47.92], [5.0, 9.11, 47.23], [9.68, 8.97, 47.23], [9.51, 3.87, 47.02], [4.98, 4.04, 47.02], [7.49, 1.3, 47.11], [2.14, 6.75, 47.07], [7.0, 6.61, 47.1], [2.71, 1.16, 47.07], [8.48, 7.6, 46.18], [1.26, 2.56, 46.22], [6.0, 0.31, 46.18], [3.59, 5.35, 46.22], [8.24, 2.92, 45.83], [6.25, 4.99, 45.83], [3.6, 10.02, 45.75], [1.45, 8.07, 45.75], [3.9, 2.62, 45.94], [8.63, 0.18, 45.69], [5.86, 7.72, 45.69], [0.95, 5.29, 45.94], [2.43, 3.95, 45.1], [7.34, 9.04, 45.01], [9.71, 6.85, 44.68], [4.87, 6.18, 44.69], [4.78, 1.05, 44.68], [9.62, 1.73, 44.69], [2.53, 9.04, 44.3], [7.24, 3.95, 44.3], [0.85, 0.2, 43.61], [5.71, 2.62, 43.63], [8.77, 5.29, 43.63], [4.0, 7.71, 43.61], [6.34, 10.05, 43.53], [8.34, 8.03, 43.53], [1.39, 2.94, 43.53], [3.47, 4.96, 43.54], [6.11, 5.37, 43.14], [3.5, 0.28, 43.16], [8.37, 2.54, 43.15], [1.35, 7.62, 43.16], [9.65, 3.95, 42.24], [4.83, 3.95, 42.24], [4.94, 9.04, 42.24], [9.76, 9.04, 42.24], [2.82, 6.5, 42.23], [6.85, 1.41, 42.24], [2.03, 1.41, 42.23], [7.64, 6.5, 42.25], [3.56, 2.54, 41.33], [6.17, 7.62, 41.31], [1.29, 5.37, 41.33], [8.32, 0.28, 41.31], [3.53, 8.03, 40.94], [1.53, 10.05, 40.94], [8.28, 4.96, 40.94], [6.2, 2.94, 40.94], [8.82, 7.71, 40.86], [3.95, 5.29, 40.84], [0.9, 2.62, 40.84], [5.67, 0.19, 40.86], [7.35, 9.04, 40.13], [2.43, 3.95, 40.15], [4.8, 1.76, 39.79], [9.59, 1.05, 39.79], [9.69, 6.14, 39.79], [4.9, 6.85, 39.79], [7.24, 3.95, 39.44], [2.53, 9.04, 39.43], [5.77, 5.28, 38.71], [1.0, 7.7, 38.73], [3.85, 0.2, 38.73], [8.72, 2.62, 38.71], [1.42, 4.96, 38.63], [3.43, 2.95, 38.63], [6.3, 8.03, 38.63], [8.39, 10.05, 38.63], [1.19, 0.28, 38.24], [8.42, 5.37, 38.26], [3.66, 7.63, 38.25], [6.07, 2.54, 38.26], [4.94, 9.04, 37.34], [9.75, 9.04, 37.33], [9.65, 3.95, 37.34], [4.84, 3.95, 37.34], [7.54, 1.41, 37.33], [2.13, 6.49, 37.34], [6.95, 6.5, 37.33], [2.72, 1.41, 37.35], [8.48, 7.63, 36.43], [1.25, 2.54, 36.41], [6.01, 0.28, 36.43], [3.6, 5.37, 36.41], [8.24, 2.94, 36.04], [6.24, 4.96, 36.04], [3.57, 10.05, 36.04], [1.49, 8.03, 36.04], [3.9, 2.62, 35.96], [8.67, 0.2, 35.94], [5.82, 7.7, 35.94], [0.95, 5.28, 35.96], [2.43, 3.95, 35.29], [7.34, 9.04, 35.29], [9.72, 6.82, 34.88], [4.89, 6.13, 34.89], [4.77, 1.08, 34.88], [9.6, 1.77, 34.89], [2.53, 9.04, 34.46], [7.24, 3.95, 34.54], [0.84, 0.21, 33.64], [5.74, 2.62, 33.87], [8.74, 5.28, 33.88], [4.01, 7.7, 33.64], [6.37, 10.08, 33.77], [8.32, 8.01, 33.77], [1.37, 2.98, 33.82], [3.48, 4.92, 33.82], [6.1, 5.37, 33.37], [3.5, 0.27, 33.34], [8.38, 2.53, 33.37], [1.35, 7.64, 33.35], [9.57, 3.96, 32.37], [4.92, 3.94, 32.36], [5.13, 9.11, 32.54], [9.55, 8.98, 32.55], [2.84, 6.27, 32.52], [6.91, 1.46, 32.42], [2.02, 1.63, 32.51], [7.57, 6.45, 32.43], [3.57, 2.53, 31.59], [6.33, 7.81, 31.62], [1.28, 5.38, 31.61], [8.16, 0.1, 31.62], [8.34, 5.09, 31.19], [6.13, 2.82, 31.17], [8.95, 7.81, 30.95], [3.88, 5.23, 31.19], [0.97, 2.69, 31.18], [5.54, 0.1, 30.94], [7.35, 9.05, 30.38], [2.44, 3.95, 30.41], [4.79, 1.77, 30.08], [9.68, 6.14, 30.12], [1.32, 4.98, 28.98], [3.5, 2.92, 28.93]], "largest_force_eV_per_A": 0.021}, "notes_on_the_results": {"warnings": ["Sc₂O₃'s bare levels, and so the dipole, are those of its partly filled plane, and may be far from a real surface's. So may the line-up, where the crystals hardly bond."]}, "run_times": ["structure search with the learned potential PET-MAD and D3 (352 atoms): 983 s on 16 vCPUs (AMD EPYC).", "r²SCAN+rVV10 potentials and edges of a bulk crystal in our DFT code, 2 runs (12 to 40 atoms): 5 to 10 s each on 16 vCPUs (AMD EPYC, Intel Xeon).", "HSE06 band edges of a bulk crystal in our DFT code (12 atoms): 7 s on 16 vCPUs (AMD EPYC).", "HSE06 band edges of a bulk crystal in our DFT code (40 atoms): 41 s on 60 vCPUs (AMD EPYC).", "r²SCAN+rVV10 relaxation of a slab in our DFT code, 5 runs (160 to 352 atoms): 71 to 2,232 s each on 16 vCPUs (AMD EPYC, Intel Xeon).", "r²SCAN+rVV10 single point of a slab in our DFT code, 5 runs (160 to 352 atoms): 57 to 390 s each on 16 vCPUs (AMD EPYC, Intel Xeon)."]}